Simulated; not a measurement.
{"property": "how strain changes a point defect's energies", "host": "β-Ga2O3", "formula": "Ga2O3", "defect": "Fe on a site of Ga", "symbol": "Fe_Ga", "method": "Plane-wave PAW DFT, in a supercell of 170 sites with one k-point away from Γ, Gaussian smearing of 0.01 eV and no symmetry, at 0 K and without vibrations, dispersion or spin–orbit coupling. Each charge starts from its own lowest site, structure and spin, which a search of many sites, rebonded shapes and random moves had found in r²SCAN and HSE06, without strain and with an older build. HSE06 relaxed the atoms to 0.005 eV/Å without strain, and to 0.01 at each strain of the series. DD-r²SCAN and r²SCAN each moved the atoms again, without strain. Each method has its own lattice and elastic constants, and its cutoff's middle is 510 eV in HSE06, 570 eV in DD-r²SCAN and 570 eV in r²SCAN. DD-r²SCAN is a dielectric-dependent global hybrid on r²SCAN, whose 26.5% of exact exchange is the inverse of r²SCAN's optical permittivity. G₀W₀ gives only the slope of the host's gap, on r²SCAN's orbitals and lattice and among 4×2×2 k-points, and warned that its gap or screening isn't converged. Each relaxed cell was searched for lower electronic states, with an open shell's net spin held. A strained one starts from the unstrained structure and magnetic order, so another form may come lower under strain. Dipoles come from the stress less the perfect supercell's, averaged over the defect's own symmetry. Charged formation energies have Kumagai and Oba's correction, with r²SCAN's static permittivity and its slope in the strain. Their dipoles take the band edge's own slope, in place of the program's estimated offset.", "known_error": "Against measurements, and as a share of their mean size, HSE06 missed the volumes of 12 dopants in Si, Ge, GaAs and diamond by 20% on average, the pressure shifts of 16 levels in Si, Ge, GaAs and InP by 19%, and the traceless dipoles of 6 defects in Si and diamond by 26%, with every clear sign right. Most of those levels' shifts are largely the band's own. No other host was checked, and so no oxide or nitride.", "definitions": "Strain and stress are positive in tension. The conventional cell's a lies along x and its b in the plane of x and y, and tensors are listed as xx, yy, zz, yz, xz and xy. The elastic dipole is minus the formation energy's slope in the strain, with the atoms' chemical potentials fixed. The relaxation volume is that energy's slope in the pressure, where 1 Å³ is 6.24 meV/GPa. It's the crystal's change of volume at a fixed number of sites. An atom's listed neighbours are only its nearest, and may leave out bonds that are over about a tenth longer. A charged defect's values depend on where its electrons go, and have the Fermi level tied to the valence band's top unless they name the conduction band. Where a strain splits either edge, dipoles and slopes take its mean, while the series takes the highest valence state and the lowest conduction one. Under biaxial strain the crystal is a film on the named plane with a free face, and under uniaxial stress a bar along the named direction with free sides, both by linear elasticity. The values hold only for the printed form and its copies under the host's symmetry. Any form on an unlike site or along an unlike bond wasn't strained, though it can lie close in energy and have slopes of the other sign.", "notes": ["At the charge +1: Another spin lay close in the search, so the spin is uncertain.", "All the methods share a supercell and k-point that needn't have the host's symmetry. Where an unpaired electron has nearly equal orbitals to choose from, that can pick one or turn the dipole."], "host_crystal": {"space_group": "C2/m", "a_b_c_Å": {"HSE06": [12.279, 3.042, 5.808], "DD-r²SCAN": [12.163, 3.017, 5.77], "r²SCAN": [12.256, 3.04, 5.809]}, "β_in_HSE06_degrees": 103.8, "volume_per_atom_Å3": {"HSE06": 10.53, "DD-r²SCAN": 10.28, "r²SCAN": 10.51}, "bulk_modulus_GPa": {"HSE06": 181, "DD-r²SCAN": 197, "r²SCAN": 181}, "elastic_constants_in_HSE06_GPa": {"C11": 246, "C12": 127, "C13": 135, "C15": -19, "C22": 357, "C23": 81, "C25": 14, "C33": 358, "C35": 8, "C44": 52, "C46": 18, "C55": 76, "C66": 99}, "band_gap_eV": {"HSE06": 4.19, "DD-r²SCAN": 5.74, "r²SCAN": 3.02}, "gap_under_pressure_meV_per_GPa": {"HSE06": 46.3, "DD-r²SCAN": 44.7, "r²SCAN": 45.0, "G₀W₀": 53.8}, "dipole_to_add_per_unit_charge_for_the_conduction_band_in_HSE06_eV": [8.4, 7.8, 9.0, 0.0, -0.6, 0.0]}, "states": [{"charge": 1, "net_spin_μB": 4, "structure_in_HSE06": {"point_group_within_0.04_Å": "1", "in_words": "One Fe has 5 O at 1.83 to 1.96 Å and 1 O at 2.17 Å, and lies on a site of Ga, which in the perfect crystal has 6 neighbours at a mean 2.00 Å. The largest moments, in μB, are 3.55 on Fe and 0.18 on O.", "nearest_atoms_Å": ["Fe 0.00 0.00 0.00", "O 0.29 1.43 -1.11", "O -1.84 0.02 -0.32", "O 1.82 0.03 0.60", "O -0.17 -1.40 1.36", "O 0.33 -1.53 -1.19", "O -0.17 1.60 1.45"]}, "Bader_charges_and_volumes_in_HSE06": "Fe +2.04 e and 6.9 Å³; the perfect host's Ga +2.01 e and 7.7 Å³; the perfect host's O -1.34 e and 12.4 Å³", "elastic_dipole_eV": {"HSE06": [-3.0, 0.3, 0.1, 3.2, -0.2, 0.6], "DD-r²SCAN": [-2.7, 0.7, 0.3, 3.1, -0.1, 0.5], "r²SCAN": [-2.9, 0.2, 0.1, 3.0, -0.3, 0.5]}, "relaxation_volume_Å3": {"HSE06": -1.1, "DD-r²SCAN": -0.7, "r²SCAN": -1.1}, "relaxation_volume_with_the_Fermi_level_at_the_conduction_band_Å3": {"HSE06": 6.4, "DD-r²SCAN": 6.4, "r²SCAN": 6.2}, "slopes_of_the_formation_energy": {"meV_per_%_of_biaxial_strain": {"(0 0 1)": {"HSE06": 27, "DD-r²SCAN": 22, "r²SCAN": 28}}, "meV_per_%_of_strain_under_uniaxial_stress": {"[1 0 0]": {"HSE06": 31, "DD-r²SCAN": 30, "r²SCAN": 31}}}}, {"charge": 0, "net_spin_μB": 5, "structure_in_HSE06": {"point_group_within_0.04_Å": "m", "in_words": "One Fe has 6 O at 1.96 to 2.12 Å, and lies on a site of Ga, which in the perfect crystal has 6 neighbours at a mean 2.00 Å. The largest moments, in μB, are 4.24 on Fe, 0.14 on O, 0.14 on O and 0.11 on O.", "nearest_atoms_Å": ["Fe 0.00 0.00 0.00", "O -1.94 0.00 -0.31", "O 0.35 1.54 -1.15", "O 0.35 -1.54 -1.15", "O 1.92 0.00 0.72", "O -0.15 -1.55 1.45", "O -0.15 1.55 1.45"]}, "Bader_charges_and_volumes_in_HSE06": "Fe +1.98 e and 7.5 Å³", "elastic_dipole_eV": {"HSE06": [2.0, 2.1, 2.0, 0.0, 0.1, 0.0], "DD-r²SCAN": [2.3, 2.5, 2.3, 0.0, 0.2, 0.0], "r²SCAN": [2.1, 2.2, 2.0, 0.0, 0.1, 0.0]}, "relaxation_volume_Å3": {"HSE06": 1.8, "DD-r²SCAN": 1.9, "r²SCAN": 1.9}, "slopes_of_the_formation_energy": {"meV_per_%_of_biaxial_strain": {"(0 0 1)": {"HSE06": -29, "DD-r²SCAN": -34, "r²SCAN": -30}}, "meV_per_%_of_strain_under_uniaxial_stress": {"[1 0 0]": {"HSE06": -8, "DD-r²SCAN": -9, "r²SCAN": -8}}}}, {"charge": -1, "net_spin_μB": 4, "structure_in_HSE06": {"point_group_within_0.04_Å": "m", "in_words": "One Fe has 6 O at 2.01 to 2.22 Å, and lies on a site of Ga, which in the perfect crystal has 6 neighbours at a mean 2.00 Å. The largest moments, in μB, are 3.63 on Fe.", "nearest_atoms_Å": ["Fe 0.00 0.00 0.00", "O -1.98 0.00 -0.33", "O 0.42 1.65 -1.19", "O 0.42 -1.65 -1.19", "O 1.96 0.00 0.77", "O -0.14 1.66 1.47", "O -0.14 -1.66 1.48"]}, "Bader_charges_and_volumes_in_HSE06": "Fe +1.47 e and 9.2 Å³", "elastic_dipole_eV": {"HSE06": [5.3, 7.4, 5.3, 0.0, 0.0, 0.0], "DD-r²SCAN": [5.6, 8.1, 5.9, 0.0, -0.1, 0.0], "r²SCAN": [5.5, 7.7, 5.0, 0.0, 0.0, 0.0]}, "relaxation_volume_Å3": {"HSE06": 5.2, "DD-r²SCAN": 5.2, "r²SCAN": 5.3}, "relaxation_volume_with_the_Fermi_level_at_the_conduction_band_Å3": {"HSE06": -2.2, "DD-r²SCAN": -2.0, "r²SCAN": -1.9}, "slopes_of_the_formation_energy": {"meV_per_%_of_biaxial_strain": {"(0 0 1)": {"HSE06": -95, "DD-r²SCAN": -99, "r²SCAN": -100}}, "meV_per_%_of_strain_under_uniaxial_stress": {"[1 0 0]": {"HSE06": -14, "DD-r²SCAN": -13, "r²SCAN": -16}}}}], "levels": [{"transition": "(+1/0)", "above_the_valence_band_eV": {"HSE06": 0.64, "DD-r²SCAN": 0.96, "r²SCAN": 0.49}, "growth_of_its_distance_from_the_valence_band_meV_per_GPa": {"HSE06": 18, "DD-r²SCAN": 17, "r²SCAN": 18}, "growth_of_its_distance_from_the_conduction_band_meV_per_GPa": {"HSE06": 29, "DD-r²SCAN": 28, "r²SCAN": 27}}, {"transition": "(0/-1)", "notes": ["In r²SCAN it lies outside the gap."], "above_the_valence_band_eV": {"HSE06": 3.75, "DD-r²SCAN": 4.66, "r²SCAN": 3.16}, "growth_of_its_distance_from_the_valence_band_meV_per_GPa": {"HSE06": 21, "DD-r²SCAN": 20, "r²SCAN": 22}, "growth_of_its_distance_from_the_conduction_band_meV_per_GPa": {"HSE06": 25, "DD-r²SCAN": 24, "r²SCAN": 23}}], "agreement_of_the_methods": "Each of the defect's volumes and slopes has 3 methods. Of the 15 that aren't close to zero, they agree on every sign, and their range is a median 8% of the largest size. They agree on the order of the charges' volumes.", "series_in_HSE06": {"hydrostatic_pressure": {"volume_change_%": [-1.5, 0.0, 1.5], "pressure_GPa": [2.8, 0.0, -2.63], "band_gap_eV": [4.316, 4.19, 4.065], "charge_+1": {"change_in_formation_energy_meV": [-18, 0, 16], "the_same_at_the_conduction_band_meV": [108, 0, -109], "mean_distance_from_Fe_to_its_5_nearest_O_Å": [1.9, 1.908, 1.915]}, "charge_0": {"change_in_formation_energy_meV": [31, 0, -30], "mean_distance_from_Fe_to_its_6_nearest_O_Å": [2.02, 2.029, 2.039]}, "charge_-1": {"change_in_formation_energy_meV": [88, 0, -89], "mean_distance_from_Fe_to_its_6_nearest_O_Å": [2.106, 2.118, 2.13]}, "(+1/0)_above_the_valence_band_eV": [0.688, 0.639, 0.593], "(0/-1)_above_the_valence_band_eV": [3.805, 3.747, 3.688]}, "biaxial_strain_on_(0 0 1)": {"strain_%": [-2.0, -1.0, 0.0, 1.0, 2.0], "stress_GPa": [-7.17, -3.62, 0.0, 3.62, 7.17], "volume_change_per_unit_strain": 1.39, "band_gap_eV": [4.386, 4.293, 4.19, 4.038, 3.861], "rise_of_the_valence_top_beyond_its_mean_slope_meV": [-2, -1, 0, 41, 98], "charge_+1": {"change_in_formation_energy_meV": [-62, -29, 0, 65, 140], "the_same_at_the_conduction_band_meV": [134, 74, 0, -87, -190], "mean_distance_from_Fe_to_its_5_nearest_O_Å": [1.895, 1.901, 1.908, 1.914, 1.922]}, "charge_0": {"change_in_formation_energy_meV": [56, 29, 0, -30, -60], "mean_distance_from_Fe_to_its_6_nearest_O_Å": [2.011, 2.02, 2.029, 2.039, 2.049]}, "charge_-1": {"change_in_formation_energy_meV": [172, 91, 0, -140, -304], "mean_distance_from_Fe_to_its_6_nearest_O_Å": [2.095, 2.106, 2.118, 2.13, 2.143]}, "(+1/0)_above_the_valence_band_eV": [0.757, 0.697, 0.639, 0.545, 0.44], "(0/-1)_above_the_valence_band_eV": [3.863, 3.81, 3.747, 3.637, 3.503]}, "uniaxial_stress_along_[1 0 0]": {"strain_%": [-1.0, 0.0, 1.0], "stress_GPa": [-1.6, 0.0, 1.59], "volume_change_per_unit_strain": 0.39, "band_gap_eV": [4.221, 4.19, 4.157], "charge_+1": {"change_in_formation_energy_meV": [-35, 0, 26], "the_same_at_the_conduction_band_meV": [-4, 0, -7], "mean_distance_from_Fe_to_its_5_nearest_O_Å": [1.906, 1.908, 1.916]}, "charge_0": {"change_in_formation_energy_meV": [8, 0, -8], "mean_distance_from_Fe_to_its_6_nearest_O_Å": [2.027, 2.029, 2.031]}, "charge_-1": {"change_in_formation_energy_meV": [14, 0, -17], "mean_distance_from_Fe_to_its_6_nearest_O_Å": [2.116, 2.118, 2.12]}, "(+1/0)_above_the_valence_band_eV": [0.682, 0.639, 0.605], "(0/-1)_above_the_valence_band_eV": [3.753, 3.747, 3.738]}}, "run_times": ["HSE06 relaxation and search for lower states of the perfect supercell, in the DFT code (170 atoms): 29 s on one H200.", "HSE06 relaxation and search for lower states, in the DFT code, 3 runs (170 atoms): 1,041 to 1,921 s each on 16 vCPUs (AMD EPYC, Intel Xeon).", "HSE06 relaxations and searches for lower states under strain of the perfect supercell, in the DFT code, 2 runs (170 atoms): 53 to 57 s each on one H200.", "HSE06 relaxations and searches for lower states under strain of the perfect supercell, in the DFT code (170 atoms): 91 s on one H100.", "HSE06 relaxations and searches for lower states under strain, in the DFT code, 3 runs (170 atoms): 9,216 to 16,765 s each on 16 vCPUs (AMD EPYC, Intel Xeon).", "DD-r²SCAN relaxation and search for lower states of the perfect supercell, in the DFT code (170 atoms): 42 s on one H200.", "DD-r²SCAN relaxation and search for lower states, in the DFT code, 3 runs (170 atoms): 48 to 88 s each on one H100.", "r²SCAN relaxation and search for lower states of the perfect supercell, in the DFT code (170 atoms): 139 s on 8 vCPUs (AMD EPYC).", "r²SCAN relaxation and search for lower states, in the DFT code, 3 runs (170 atoms): 260 to 578 s each on 8 vCPUs (Intel Xeon)."]}